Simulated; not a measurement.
{"material": "Pna2₁ MgSiN₂(100) on I4₁/amd TbAsO₄(110)", "family": "junctions of semiconductors and insulators", "design": {"substrate": "TbAsO4", "film": "MgSiN2", "fit": 1}, "method": "One abrupt interface between two stoichiometric slabs in vacuum, at 0 K, with the film strained to the substrate. Indices are on the axes of each space group's standard setting. Each crystal was relaxed beforehand in r²SCAN+rVV10 in VASP. The learned potential PET-MAD ranked its faces and endings, and with D3 chose the arrangement, and but for magnetic metals and some other magnets set the film's thinning and inner displacements and each slab's far face, which DFT holds as they are. r²SCAN+rVV10 in our DFT code (PAW, 480 eV, dipole correction) relaxed up to 6 Å on each side of the interface, and the same atoms of each slab alone, for up to three pairs of endings. The values are those of the pair with the highest work of separation less the cost of its two cuts, which is the potential's less what the bare slabs gain in DFT. Band edges are those of the unstrained bulk crystals in HSE06, plus any spin–orbit shift from r²SCAN in VASP, lined up by the atoms' potentials in each slab's middle, and followed to the interface along any field there.", "check_against_measurements": {"summary": "The valence offsets were compared with published measurements on 103 pairs, whatever face was measured, and the conduction offsets on 40, many of them derived from measured gaps. They were 0.91 and 0.93 eV off (root mean square). Half of the valence offsets were within 0.38 eV, but 19 missed by over 1 eV, and the worst by 3.9 eV. Sorted afterwards, those with a face that is said to be made neutral by a partly filled plane, or with a warning of a field, did no better than predicting no change, and those with a gap of over 6 eV were about 1.2 eV off. The work and the dipole are unchecked. About a fifth of the library was added after this comparison: most of its magnets, ordered alloys and semimetals, every crystal of over 24 atoms, and those with Pr, Nd or a noble gas.", "properties": {"valence offset": {"bar": "missed, with a mean error in a change of 0.92 eV, against a bar of 0.35 and 1.76 for predicting no change", "least_change_taken_as_resolved": "0.95 eV"}, "conduction offset": {"bar": "missed, with a mean error in a change of 0.70 eV, against a bar of 0.35 and 1.42 for predicting no change", "least_change_taken_as_resolved": "0.95 eV"}}}, "known_limit": "Where our DFT code holds a lanthanide's 4f shell in the core, it uses pslibrary's PAW files with an added f projector. That projector was set by agreement with VASP, so a repeat in VASP isn't wholly independent.", "warnings": ["The 4f electrons of Tb are held in the core, as for a trivalent atom, by pslibrary's PAW files with an added f projector that was set by agreement with VASP.", "Nothing tests how far the two crystals would react in time, or whether this interface could be grown. Other faces, endings or oxygen contents can give very different values."], "caution": "Some of these results are doubtful; see the notes after them.", "substrate": {"formula": "TbAsO4", "space_group": "I4_1/amd", "lattice_lengths_A": [7.066, 7.066, 6.319], "face": "(110)", "cells_in_the_ending": 1, "outer_planes_before_relaxing": "O₂, TbAs at 0.9 Å, O₂ at 1.8 Å, O₂ at 2.5 Å", "on_the_relaxed_bare_face": "each element's outermost atom lies at a depth of 0.0 Å for O, 0.8 Å for As and 1.1 Å for Tb", "hse06_gap_eV": 6.0, "r2scan_rvv10_gap_without_spin_orbit_coupling_eV": 4.71, "spin_orbit_coupling_included": true, "bare_ionisation_energy_eV": 9.16, "bare_electron_affinity_eV": 3.16}, "film": {"formula": "MgSiN2", "space_group": "Pna2_1", "lattice_lengths_A": [5.261, 6.445, 4.974], "face": "(100)", "cells_in_the_ending": 1, "outer_planes_before_relaxing": "MgSiN, N at 0.3 Å, MgSiN at 0.9 Å, N at 1.1 Å", "on_the_relaxed_bare_face": "each element's outermost atom lies at a depth of 0.0 Å for N, 0.0 Å for Mg and 0.6 Å for Si", "note": "The lattice lengths are the unstrained crystal's, and the bare levels the strained film's.", "hse06_gap_eV": 5.59, "r2scan_rvv10_gap_without_spin_orbit_coupling_eV": 4.77, "spin_orbit_coupling_included": false, "bare_ionisation_energy_eV": 6.35, "bare_electron_affinity_eV": 0.76}, "fit": "2 cells of MgSiN₂(100) on 2 of TbAsO₄(110), with [010] along [001], in 63.1 Å² and 208 atoms; the film is strained by +0.4% and −2.0% in the plane and +0.8% along its normal", "values": {"valence_offset_eV": 1.84, "conduction_offset_eV": 1.43, "work_of_separation_J_per_m2": 1.86, "shortest_distance_across_A": 1.59, "interface_dipole_eV": -0.97, "alignment": "staggered (type II), with the lower conduction edge in TbAsO₄ and the higher valence edge in MgSiN₂"}, "standard_errors": {}, "definitions": {"valence_offset_eV": "The film's valence edge less the substrate's.", "conduction_offset_eV": "The film's conduction edge less the substrate's.", "work_of_separation_J_per_m2": "The energy to part the interface into two relaxed slabs, with the film still strained.", "shortest_distance_across_A": "The shortest distance between an atom of the substrate and one of the film.", "interface_dipole_eV": "How far joining raises the film's levels against the substrate's, from where a common vacuum level puts them."}, "search": ["the learned potential PET-MAD, with D3's dispersion, relaxed 32 placings, and has a work of separation of 1.88 J/m² for this one", "TbAsO₄ ends, before relaxing and in one cell of its face, in O₂, TbAs at 0.9 Å, O₂ at 1.8 Å, O₂ at 2.5 Å", "MgSiN₂ ends, before relaxing and in one cell of its face, in MgSiN, N at 0.3 Å, MgSiN at 0.9 Å, N at 1.1 Å", "the potential has no spin, and was given Y in place of Tb"], "other_endings": [], "bonding": "shortest distance across 1.59 Å (Si–O, the film's atom first); contacts within 1.17 times their covalent radii and 0.7 Å of both atoms' shortest: Si–O 3.2 per nm² at 1.59–1.73 Å, N–As 3.2 per nm² at 1.84–1.98 Å, Mg–O 3.2 per nm² at 1.95–2.03 Å, N–Tb 3.2 per nm² at 2.28–2.53 Å", "structure": {"cell_A": [[3.377, 5.341, 0.0], [-8.446, 5.341, 0.0], [0.0, 0.0, 51.2]], "symbols": "O O Tb As O O O O Tb As O O O O Tb As O O O O Tb As O O O O Tb As O O O O Tb As O O O O Tb As O O O O Tb As O O O O Tb As O O O O Tb As O O O O Tb As O O O O Tb As O O O O Tb As O O O O Tb As O O O O Tb As O O O O Tb As O O N Mg Si N N Si Mg N N Mg Si N N Si Mg N N Mg Si N N Si Mg N N Mg Si N N Si Mg N N Mg Si N N Si Mg N N Mg Si N N Si Mg N N Mg Si N N Si Mg N N Mg Si N N Si Mg N N Mg Si N N Si Mg N N Mg Si N N Si Mg N N Mg Si N N Si Mg N N Mg Si N N Si Mg N N Mg Si N N Si Mg N N Mg Si N N Si Mg N", "substrate_atoms": 96, "positions_from_the_learned_potential_A": [[-3.83, 6.55, 6.8], [-1.22, 4.13, 6.79], [-5.49, 5.34, 7.87], [-1.27, 2.67, 7.63], [-5.2, 7.67, 8.59], [0.13, 3.02, 8.61], [-7.08, 5.76, 9.36], [2.01, 4.92, 9.37], [1.69, 2.67, 10.22], [-0.0, 0.0, 10.26], [-0.17, 1.41, 11.16], [-4.9, 9.27, 11.15], [0.6, 3.93, 11.81], [-5.66, 6.75, 11.81], [-1.27, 2.67, 12.72], [-5.49, 5.34, 12.72], [-0.94, 4.9, 13.63], [-4.13, 5.79, 13.63], [-5.4, 8.46, 14.31], [0.33, 2.23, 14.31], [0.0, 0.0, 15.22], [1.69, 2.67, 15.22], [1.51, 4.09, 16.13], [-6.58, 6.59, 16.13], [-3.62, 6.59, 16.81], [-1.45, 4.09, 16.81], [-5.49, 5.34, 17.72], [-1.27, 2.67, 17.72], [-5.16, 7.57, 18.63], [0.09, 3.11, 18.63], [-7.09, 5.79, 19.31], [2.02, 4.9, 19.31], [1.69, 2.67, 20.22], [0.0, 0.0, 20.22], [-0.19, 1.4, 21.17], [-4.9, 9.25, 21.09], [0.65, 3.88, 21.95], [-5.61, 6.8, 21.68], [-1.34, 2.67, 22.81], [-5.49, 5.37, 22.55], [-0.99, 4.82, 23.62], [-4.21, 5.86, 23.52], [-5.92, 8.71, 24.82], [0.21, 2.03, 24.81], [-8.1, 5.16, 25.09], [1.23, 2.96, 25.78], [0.2, 4.28, 26.2], [-4.05, 6.97, 26.17], [-1.3, 1.21, 6.8], [-3.76, 9.47, 6.79], [0.42, 5.34, 7.87], [-3.8, 8.01, 7.63], [-2.67, 2.33, 8.59], [-2.41, 8.36, 8.61], [-1.17, 5.76, 9.36], [-3.91, 4.92, 9.37], [-4.22, 2.67, 10.22], [-2.54, 5.34, 10.26], [-2.7, 6.75, 11.16], [-2.36, 3.93, 11.15], [-5.32, 3.93, 11.81], [0.25, 6.75, 11.81], [-3.8, 8.01, 12.72], [0.42, 5.34, 12.72], [-6.85, 4.9, 13.63], [1.78, 5.79, 13.63], [-2.87, 3.11, 14.31], [-2.2, 7.57, 14.31], [-2.53, 5.34, 15.22], [-4.22, 2.67, 15.22], [-4.4, 4.09, 16.13], [-0.67, 6.59, 16.13], [-1.09, 1.25, 16.81], [-3.98, 9.43, 16.81], [0.42, 5.34, 17.72], [-3.8, 8.01, 17.72], [-2.63, 2.23, 18.63], [-2.44, 8.46, 18.63], [-1.18, 5.79, 19.31], [-3.89, 4.9, 19.31], [-4.22, 2.67, 20.22], [-2.53, 5.34, 20.22], [-2.69, 6.76, 21.11], [-2.36, 3.94, 21.16], [-5.29, 3.95, 21.69], [0.25, 6.75, 21.91], [-3.73, 7.99, 22.6], [0.42, 5.32, 22.82], [-6.97, 5.0, 23.26], [1.73, 5.84, 23.77], [-3.16, 3.52, 24.75], [-2.21, 7.68, 24.12], [-2.6, 5.65, 25.14], [-4.63, 2.98, 25.5], [-5.9, 4.25, 25.69], [-0.7, 6.64, 25.78], [-3.83, 8.03, 44.41], [-2.08, 7.06, 44.37], [-3.8, 4.49, 43.83], [-5.1, 5.46, 44.07], [-2.31, 5.17, 43.6], [-0.69, 4.44, 43.54], [-2.45, 1.66, 43.47], [-4.1, 2.93, 43.27], [-4.55, 6.96, 41.77], [-2.83, 5.72, 41.6], [-4.6, 3.05, 41.54], [-2.76, 9.16, 41.47], [-1.29, 6.8, 40.92], [0.07, 5.7, 40.83], [-1.58, 3.03, 40.74], [-3.45, 3.99, 40.62], [-3.88, 8.0, 39.14], [-1.99, 7.04, 39.01], [-3.74, 4.38, 38.92], [-5.1, 5.46, 38.82], [-2.34, 5.16, 38.28], [-0.78, 4.39, 38.17], [-2.43, 1.68, 38.08], [-4.1, 2.97, 37.96], [-4.53, 6.98, 36.48], [-2.85, 5.68, 36.36], [-4.58, 3.06, 36.27], [-2.76, 9.16, 36.16], [-1.3, 6.8, 35.63], [0.06, 5.72, 35.52], [-1.57, 3.04, 35.43], [-3.45, 3.99, 35.31], [-3.88, 8.0, 33.83], [-1.99, 7.04, 33.71], [-3.74, 4.38, 33.62], [-5.1, 5.46, 33.51], [-2.34, 5.16, 32.98], [-0.78, 4.39, 32.87], [-2.43, 1.68, 32.78], [-4.1, 2.97, 32.65], [-4.51, 6.98, 31.21], [-2.85, 5.67, 31.06], [-4.57, 3.05, 30.95], [-2.75, 9.18, 30.87], [-1.31, 6.79, 30.29], [0.06, 5.71, 30.23], [-1.57, 2.99, 30.07], [-3.42, 3.98, 30.0], [-3.93, 8.04, 28.59], [-2.06, 6.97, 28.34], [-3.72, 4.4, 28.32], [-5.04, 5.53, 28.32], [-2.27, 5.04, 27.59], [-0.73, 4.29, 27.65], [0.68, 6.97, 27.23], [-4.29, 3.05, 27.44], [0.39, 5.36, 44.41], [2.14, 4.39, 44.37], [0.42, 1.82, 43.83], [-0.88, 2.79, 44.07], [-6.53, 7.84, 43.6], [-4.91, 7.11, 43.54], [-6.67, 4.33, 43.47], [0.12, 0.26, 43.27], [-0.33, 4.29, 41.77], [1.39, 3.05, 41.6], [-0.38, 0.38, 41.54], [1.46, 6.49, 41.47], [-5.51, 9.47, 40.92], [-4.16, 8.37, 40.83], [-5.8, 5.7, 40.74], [0.77, 1.32, 40.62], [0.35, 5.33, 39.14], [2.23, 4.37, 39.01], [0.48, 1.71, 38.92], [-0.88, 2.79, 38.82], [-6.56, 7.83, 38.28], [-5.0, 7.06, 38.17], [-6.66, 4.35, 38.08], [0.12, 0.3, 37.96], [-0.3, 4.3, 36.48], [1.37, 3.01, 36.36], [-0.36, 0.39, 36.27], [1.47, 6.49, 36.16], [-5.52, 9.47, 35.63], [-4.16, 8.39, 35.52], [-5.8, 5.71, 35.43], [0.77, 1.32, 35.31], [0.35, 5.33, 33.83], [2.23, 4.37, 33.71], [0.48, 1.71, 33.62], [-0.88, 2.79, 33.51], [-6.56, 7.83, 32.98], [-5.0, 7.06, 32.87], [-6.66, 4.35, 32.78], [0.12, 0.3, 32.65], [-0.32, 4.29, 31.18], [1.34, 3.02, 31.07], [-0.36, 0.39, 30.96], [1.46, 6.49, 30.87], [-5.53, 9.46, 30.35], [-4.16, 8.4, 30.26], [-5.79, 5.73, 30.18], [0.77, 1.34, 29.96], [0.37, 5.25, 28.58], [2.29, 4.33, 28.39], [0.41, 1.52, 28.24], [-0.92, 2.62, 28.08], [-6.59, 7.73, 27.4], [-4.85, 7.02, 27.55], [-6.45, 4.27, 27.55], [-8.23, 5.45, 27.33]], "relaxed_positions_A": [[-3.83, 6.55, 6.8], [-1.22, 4.13, 6.79], [-5.49, 5.34, 7.87], [-1.27, 2.67, 7.63], [-5.2, 7.67, 8.59], [0.13, 3.02, 8.61], [-7.08, 5.76, 9.36], [2.01, 4.92, 9.37], [1.69, 2.67, 10.22], [-0.0, 0.0, 10.26], [-0.17, 1.41, 11.16], [-4.9, 9.27, 11.15], [0.6, 3.93, 11.81], [-5.66, 6.75, 11.81], [-1.27, 2.67, 12.72], [-5.49, 5.34, 12.72], [-0.94, 4.9, 13.63], [-4.13, 5.79, 13.63], [-5.4, 8.46, 14.31], [0.33, 2.23, 14.31], [0.0, 0.0, 15.22], [1.69, 2.67, 15.22], [1.51, 4.09, 16.13], [-6.58, 6.59, 16.13], [-3.62, 6.59, 16.81], [-1.45, 4.09, 16.81], [-5.49, 5.34, 17.72], [-1.27, 2.67, 17.72], [-5.16, 7.57, 18.63], [0.09, 3.11, 18.63], [-7.09, 5.79, 19.31], [2.02, 4.9, 19.31], [1.69, 2.67, 20.22], [0.0, 0.0, 20.22], [-0.19, 1.4, 21.16], [-4.89, 9.24, 21.07], [0.66, 3.88, 21.95], [-5.6, 6.79, 21.67], [-1.33, 2.67, 22.81], [-5.49, 5.37, 22.57], [-1.0, 4.82, 23.61], [-4.22, 5.86, 23.53], [-5.97, 8.72, 24.81], [0.18, 2.02, 24.83], [-8.1, 5.14, 25.11], [1.2, 2.96, 25.79], [0.18, 4.27, 26.21], [-4.07, 7.02, 26.19], [-1.3, 1.21, 6.8], [-3.76, 9.47, 6.79], [0.42, 5.34, 7.87], [-3.8, 8.01, 7.63], [-2.67, 2.33, 8.59], [-2.41, 8.36, 8.61], [-1.17, 5.76, 9.36], [-3.91, 4.92, 9.37], [-4.22, 2.67, 10.22], [-2.54, 5.34, 10.26], [-2.7, 6.75, 11.16], [-2.36, 3.93, 11.15], [-5.32, 3.93, 11.81], [0.25, 6.75, 11.81], [-3.8, 8.01, 12.72], [0.42, 5.34, 12.72], [-6.85, 4.9, 13.63], [1.78, 5.79, 13.63], [-2.87, 3.11, 14.31], [-2.2, 7.57, 14.31], [-2.53, 5.34, 15.22], [-4.22, 2.67, 15.22], [-4.4, 4.09, 16.13], [-0.67, 6.59, 16.13], [-1.09, 1.25, 16.81], [-3.98, 9.43, 16.81], [0.42, 5.34, 17.72], [-3.8, 8.01, 17.72], [-2.63, 2.23, 18.63], [-2.44, 8.46, 18.63], [-1.18, 5.79, 19.31], [-3.89, 4.9, 19.31], [-4.22, 2.67, 20.22], [-2.53, 5.34, 20.22], [-2.7, 6.76, 21.1], [-2.35, 3.93, 21.14], [-5.28, 3.95, 21.71], [0.23, 6.75, 21.9], [-3.74, 7.99, 22.61], [0.41, 5.33, 22.82], [-6.98, 5.0, 23.24], [1.73, 5.84, 23.76], [-3.15, 3.51, 24.76], [-2.2, 7.66, 24.14], [-2.61, 5.64, 25.17], [-4.62, 2.97, 25.5], [-5.87, 4.27, 25.68], [-0.69, 6.63, 25.8], [-3.84, 8.03, 44.45], [-2.08, 7.07, 44.41], [-3.81, 4.49, 43.87], [-5.1, 5.46, 44.1], [-2.31, 5.17, 43.64], [-0.69, 4.44, 43.58], [-2.45, 1.66, 43.5], [-4.1, 2.93, 43.3], [-4.55, 6.96, 41.81], [-2.83, 5.72, 41.64], [-4.6, 3.05, 41.58], [-2.76, 9.16, 41.5], [-1.29, 6.8, 40.95], [0.07, 5.7, 40.87], [-1.58, 3.03, 40.78], [-3.45, 3.99, 40.65], [-3.88, 8.0, 39.17], [-2.0, 7.04, 39.05], [-3.74, 4.38, 38.96], [-5.1, 5.46, 38.85], [-2.34, 5.16, 38.32], [-0.78, 4.39, 38.21], [-2.43, 1.68, 38.12], [-4.11, 2.97, 37.99], [-4.53, 6.98, 36.52], [-2.86, 5.68, 36.4], [-4.58, 3.06, 36.31], [-2.76, 9.16, 36.2], [-1.3, 6.8, 35.66], [0.06, 5.72, 35.56], [-1.57, 3.04, 35.47], [-3.45, 3.99, 35.34], [-3.88, 8.0, 33.87], [-2.0, 7.04, 33.74], [-3.74, 4.38, 33.65], [-5.1, 5.46, 33.55], [-2.34, 5.16, 33.01], [-0.78, 4.39, 32.9], [-2.43, 1.68, 32.81], [-4.11, 2.97, 32.69], [-4.51, 6.98, 31.24], [-2.85, 5.67, 31.09], [-4.57, 3.06, 30.98], [-2.75, 9.18, 30.9], [-1.31, 6.8, 30.32], [0.06, 5.71, 30.26], [-1.57, 2.99, 30.1], [-3.42, 3.98, 30.03], [-3.93, 8.03, 28.62], [-2.06, 6.97, 28.37], [-3.73, 4.4, 28.34], [-5.05, 5.53, 28.34], [-2.28, 5.04, 27.61], [-0.74, 4.29, 27.68], [0.7, 6.97, 27.24], [-4.29, 3.05, 27.45], [0.39, 5.36, 44.45], [2.14, 4.39, 44.41], [0.42, 1.82, 43.87], [-0.88, 2.79, 44.1], [-6.54, 7.84, 43.64], [-4.91, 7.11, 43.58], [-6.67, 4.33, 43.5], [0.12, 0.26, 43.3], [-0.33, 4.29, 41.81], [1.39, 3.05, 41.64], [-0.38, 0.38, 41.58], [1.46, 6.49, 41.5], [-5.51, 9.47, 40.95], [-4.16, 8.37, 40.87], [-5.8, 5.7, 40.78], [0.77, 1.32, 40.65], [0.34, 5.33, 39.17], [2.23, 4.37, 39.05], [0.48, 1.71, 38.96], [-0.88, 2.79, 38.85], [-6.56, 7.83, 38.32], [-5.0, 7.06, 38.21], [-6.66, 4.35, 38.12], [0.12, 0.3, 37.99], [-0.31, 4.31, 36.52], [1.37, 3.01, 36.4], [-0.36, 0.39, 36.31], [1.46, 6.49, 36.2], [-5.52, 9.47, 35.66], [-4.16, 8.39, 35.56], [-5.8, 5.71, 35.47], [0.77, 1.32, 35.34], [0.34, 5.33, 33.87], [2.23, 4.37, 33.74], [0.48, 1.71, 33.65], [-0.88, 2.79, 33.55], [-6.56, 7.83, 33.01], [-5.0, 7.06, 32.9], [-6.66, 4.35, 32.81], [0.12, 0.3, 32.69], [-0.32, 4.29, 31.21], [1.34, 3.02, 31.1], [-0.36, 0.39, 30.99], [1.46, 6.49, 30.9], [-5.54, 9.47, 30.38], [-4.16, 8.4, 30.29], [-5.79, 5.73, 30.2], [0.77, 1.35, 29.98], [0.37, 5.25, 28.6], [2.28, 4.32, 28.42], [0.41, 1.52, 28.26], [-0.93, 2.63, 28.1], [-6.6, 7.73, 27.41], [-4.85, 7.02, 27.57], [-6.44, 4.25, 27.55], [-8.24, 5.44, 27.36]], "largest_force_eV_per_A": 0.059}, "notes_on_the_results": {"warnings": ["The joined cell has rearranged, moving an atom of O in TbAsO₄ by 2.5 Å, and another search could end elsewhere.", "The crystals have begun to react or mix, and the values include that. These atoms have lost at least half of their shortest bonds to their own crystal, and are bonded to the other: 1 O of TbAsO₄ (from As to Si)."]}, "run_times": ["structure search with the learned potential PET-MAD and D3 (208 atoms): 556 s on 16 vCPUs (Intel Xeon).", "r²SCAN+rVV10 potentials and edges of a bulk crystal in our DFT code, 2 runs (12 to 16 atoms): 6 to 10 s each on 16 vCPUs (AMD EPYC).", "HSE06 band edges of a bulk crystal in our DFT code (12 atoms): 72 s on 16 vCPUs (AMD EPYC).", "HSE06 band edges of a bulk crystal in our DFT code (16 atoms): 16 s on 16 vCPUs (AMD EPYC).", "r²SCAN+rVV10 relaxation of a slab in our DFT code, 3 runs (96 to 208 atoms): 95 to 411 s each on 16 vCPUs (AMD EPYC, Intel Xeon).", "r²SCAN+rVV10 single point of a slab in our DFT code, 3 runs (96 to 208 atoms): 64 to 153 s each on 16 vCPUs (AMD EPYC, Intel Xeon)."]}